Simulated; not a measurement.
{"material": "P6₃/mmc BN(0001) on P4/nmm BiOI(001)", "family": "junctions of semiconductors and insulators", "design": {"substrate": "BiOI", "film": "BN", "fit": 1}, "method": "One abrupt interface between two stoichiometric slabs in vacuum, at 0 K, with the film strained to the substrate. Indices are on the axes of each space group's standard setting. Each crystal was relaxed beforehand in r²SCAN+rVV10 in VASP. The learned potential PET-MAD ranked its faces and endings, and with D3 chose the arrangement, and but for magnetic metals and some other magnets set the film's thinning and inner displacements and each slab's far face, which DFT holds as they are. r²SCAN+rVV10 in our DFT code (PAW, 480 eV, dipole correction) relaxed up to 6 Å on each side of the interface, and the same atoms of each slab alone, for up to three pairs of endings. The values are those of the pair with the highest work of separation less the cost of its two cuts, which is the potential's less what the bare slabs gain in DFT. Band edges are those of the unstrained bulk crystals in HSE06, plus any spin–orbit shift, lined up by the atoms' potentials in each slab's middle, and followed to the interface along any field there. The spin–orbit shifts of BiOI are HSE06's own, on that build. They're how far the whole zone's edges move, against the mean potential, when the coupling is turned on.", "check_against_measurements": {"summary": "The valence offsets were compared with published measurements on 103 pairs, whatever face was measured, and the conduction offsets on 40, many of them derived from measured gaps. They were 0.91 and 0.93 eV off (root mean square). Half of the valence offsets were within 0.38 eV, but 19 missed by over 1 eV, and the worst by 3.9 eV. Sorted afterwards, those with a face that is said to be made neutral by a partly filled plane, or with a warning of a field, did no better than predicting no change, and those with a gap of over 6 eV were about 1.2 eV off. The work and the dipole are unchecked. About a fifth of the library was added after this comparison: most of its magnets, ordered alloys and semimetals, every crystal of over 24 atoms, and those with Pr, Nd or a noble gas.", "properties": {"valence offset": {"bar": "missed, with a mean error in a change of 0.92 eV, against a bar of 0.35 and 1.76 for predicting no change", "least_change_taken_as_resolved": "0.95 eV"}, "conduction offset": {"bar": "missed, with a mean error in a change of 0.70 eV, against a bar of 0.35 and 1.42 for predicting no change", "least_change_taken_as_resolved": "0.95 eV"}}}, "warnings": ["Nothing tests how far the two crystals would react in time, or whether this interface could be grown. Other faces, endings or oxygen contents can give very different values."], "caution": "Some of these results are doubtful; see the notes after them.", "substrate": {"formula": "BiOI", "space_group": "P4/nmm", "lattice_lengths_A": [3.995, 3.995, 9.234], "face": "(001)", "cells_in_the_ending": 1, "outer_planes_before_relaxing": "I, Bi at 1.8 Å", "on_the_relaxed_bare_face": "each element's outermost atom lies at a depth of 0.0 Å for I, 1.9 Å for Bi and 3.1 Å for O", "hse06_gap_eV": 1.89, "r2scan_rvv10_gap_without_spin_orbit_coupling_eV": 1.91, "spin_orbit_coupling_included": true, "bare_ionisation_energy_eV": 6.88, "bare_electron_affinity_eV": 4.99}, "film": {"formula": "BN", "space_group": "P6_3/mmc", "lattice_lengths_A": [2.502, 2.502, 6.471], "face": "(0001)", "cells_in_the_ending": 1, "outer_planes_before_relaxing": "BN, BN at 3.2 Å", "on_the_relaxed_bare_face": "each element's outermost atom lies at a depth of 0.0 Å for B and 0.0 Å for N", "note": "The lattice lengths are the unstrained crystal's, and the bare levels the strained film's.", "hse06_gap_eV": 5.5, "r2scan_rvv10_gap_without_spin_orbit_coupling_eV": 4.72, "spin_orbit_coupling_included": false, "bare_ionisation_energy_eV": 6.46, "bare_electron_affinity_eV": 0.96}, "fit": "15 cells of BN(0001) on 5 of BiOI(001), with [25-70] along [120], in 79.8 Å² and 240 atoms; the film is strained by +1.0% and −2.8% in the plane and −0.1% along its normal", "values": {"valence_offset_eV": 0.24, "conduction_offset_eV": 3.85, "work_of_separation_J_per_m2": 0.27, "shortest_distance_across_A": 3.58, "interface_dipole_eV": -0.18, "alignment": "staggered (type II), with the lower conduction edge in BiOI and the higher valence edge in BN"}, "standard_errors": {}, "definitions": {"valence_offset_eV": "The film's valence edge less the substrate's.", "conduction_offset_eV": "The film's conduction edge less the substrate's.", "work_of_separation_J_per_m2": "The energy to part the interface into two relaxed slabs, with the film still strained.", "shortest_distance_across_A": "The shortest distance between an atom of the substrate and one of the film.", "interface_dipole_eV": "How far joining raises the film's levels against the substrate's, from where a common vacuum level puts them."}, "search": ["the learned potential PET-MAD, with D3's dispersion, relaxed 32 placings, and has a work of separation of 0.31 J/m² for this one", "BiOI ends, before relaxing and in one cell of its face, in I, Bi at 1.8 Å", "BN ends, before relaxing and in one cell of its face, in BN, BN at 3.2 Å"], "other_endings": [], "bonding": "shortest distance across 3.58 Å (B–I, the film's atom first); contacts within 1.17 times their covalent radii and 0.7 Å of both atoms' shortest: none", "structure": {"cell_A": [[3.995, 7.99, 0.0], [-7.99, 3.995, 0.0], [0.0, 0.0, 50.4]], "symbols": "I Bi O O Bi I I Bi O O Bi I I Bi O O Bi I I Bi O O Bi I I Bi O O Bi I I Bi O O Bi I I Bi O O Bi I I Bi O O Bi I I Bi O O Bi I I Bi O O Bi I B N B N B N B N B N B N B N B N B N B N B N B N B N B N B N B N B N B N B N B N B N B N B N B N B N B N B N B N B N B N B N B N B N B N B N B N B N B N B N B N B N B N B N B N B N B N B N B N B N B N B N B N B N B N B N B N B N B N B N B N B N B N B N B N B N B N B N B N B N B N B N B N B N B N B N B N B N B N B N B N B N B N B N B N B N B N B N B N B N B N", "substrate_atoms": 60, "positions_from_the_learned_potential_A": [[-2.0, 4.0, 7.51], [-4.0, 5.99, 9.36], [-4.0, 3.99, 10.58], [-2.0, 5.99, 10.58], [-2.0, 3.99, 11.8], [-3.99, 5.99, 13.64], [-2.0, 3.99, 16.75], [-3.99, 5.99, 18.59], [-3.99, 3.99, 19.82], [-2.0, 5.99, 19.82], [-2.0, 4.0, 21.02], [-4.0, 5.98, 22.9], [-2.0, 7.99, 7.51], [-4.0, 9.98, 9.36], [-4.0, 7.99, 10.58], [-2.0, 9.99, 10.58], [-2.0, 7.99, 11.8], [-3.99, 9.99, 13.64], [-2.0, 7.99, 16.75], [-3.99, 9.99, 18.59], [-3.99, 7.99, 19.82], [-2.0, 9.98, 19.82], [-1.99, 7.99, 21.02], [-3.99, 9.98, 22.91], [-5.99, 4.0, 7.51], [-0.0, 1.99, 9.36], [3.99, 7.99, 10.58], [-5.99, 5.99, 10.58], [-5.99, 3.99, 11.8], [0.0, 2.0, 13.64], [-5.99, 3.99, 16.75], [0.0, 2.0, 18.59], [-7.99, 3.99, 19.82], [-5.99, 5.99, 19.82], [-5.99, 3.99, 21.02], [-0.0, 1.99, 22.9], [2.0, 4.0, 7.51], [-0.0, 5.99, 9.36], [-0.0, 3.99, 10.58], [2.0, 5.99, 10.58], [-5.99, 7.99, 11.8], [0.0, 5.99, 13.64], [-5.99, 7.99, 16.75], [0.0, 5.99, 18.59], [0.0, 3.99, 19.82], [2.0, 5.99, 19.82], [-5.99, 7.99, 21.02], [-0.0, 5.98, 22.9], [2.0, 7.99, 7.51], [-0.0, 9.98, 9.36], [-0.0, 7.99, 10.58], [-2.0, 2.0, 10.58], [2.0, 7.99, 11.8], [-3.99, 2.0, 13.64], [2.0, 7.99, 16.75], [-3.99, 2.0, 18.59], [0.0, 7.99, 19.82], [-1.99, 1.99, 19.82], [2.0, 7.99, 21.02], [0.02, 9.97, 22.9], [-2.99, 9.43, 42.89], [-4.33, 8.98, 42.89], [-4.33, 9.0, 39.57], [-2.98, 9.44, 39.57], [-2.99, 9.44, 36.24], [-4.34, 8.99, 36.24], [-4.34, 8.99, 33.01], [-2.99, 9.44, 33.01], [-2.99, 9.44, 29.67], [-4.34, 8.99, 29.68], [-4.3, 9.04, 26.38], [-2.96, 9.48, 26.4], [-0.59, 8.89, 42.89], [-1.94, 8.45, 42.89], [-1.93, 8.46, 39.57], [-0.59, 8.91, 39.57], [-0.6, 8.91, 36.24], [-1.94, 8.46, 36.24], [-1.94, 8.46, 33.01], [-0.6, 8.91, 33.01], [-0.59, 8.91, 29.68], [-1.94, 8.46, 29.68], [-1.9, 8.5, 26.39], [-0.56, 8.95, 26.41], [1.8, 8.36, 42.89], [0.46, 7.91, 42.89], [0.47, 7.93, 39.57], [1.81, 8.38, 39.57], [1.8, 8.38, 36.24], [0.46, 7.93, 36.24], [0.46, 7.93, 33.01], [1.8, 8.37, 33.01], [1.8, 8.37, 29.68], [0.46, 7.92, 29.68], [0.49, 7.97, 26.39], [1.84, 8.42, 26.35], [-4.59, 7.56, 42.89], [-5.93, 7.12, 42.89], [-5.92, 7.13, 39.57], [-4.58, 7.58, 39.57], [-4.59, 7.58, 36.24], [-5.93, 7.13, 36.24], [-5.93, 7.13, 33.01], [-4.59, 7.58, 33.01], [-4.59, 7.57, 29.68], [-5.93, 7.13, 29.68], [-5.9, 7.17, 26.36], [-4.56, 7.62, 26.38], [-2.19, 7.03, 42.89], [-3.54, 6.58, 42.89], [-3.53, 6.6, 39.57], [-2.18, 7.05, 39.57], [-2.19, 7.04, 36.24], [-3.54, 6.6, 36.24], [-3.54, 6.6, 33.01], [-2.19, 7.04, 33.01], [-2.19, 7.04, 29.68], [-3.54, 6.59, 29.68], [-3.5, 6.64, 26.39], [-2.16, 7.09, 26.38], [0.2, 6.5, 42.89], [-1.14, 6.05, 42.89], [-1.13, 6.07, 39.57], [0.21, 6.51, 39.57], [0.2, 6.51, 36.24], [-1.14, 6.06, 36.24], [-1.14, 6.06, 33.01], [0.2, 6.51, 33.01], [0.21, 6.51, 29.68], [-1.14, 6.06, 29.68], [-1.1, 6.11, 26.39], [0.24, 6.55, 26.41], [2.6, 5.97, 42.89], [1.26, 5.52, 42.89], [1.27, 5.53, 39.57], [2.61, 5.98, 39.57], [2.6, 5.98, 36.24], [1.26, 5.53, 36.24], [1.26, 5.53, 33.01], [2.6, 5.98, 33.01], [2.6, 5.98, 29.68], [1.26, 5.53, 29.68], [1.29, 5.57, 26.37], [2.64, 6.02, 26.37], [-6.19, 5.7, 42.89], [0.46, 1.26, 42.89], [0.47, 1.27, 39.57], [-6.18, 5.71, 39.57], [-6.19, 5.71, 36.24], [0.46, 1.27, 36.24], [0.46, 1.27, 33.01], [-6.19, 5.71, 33.01], [-6.19, 5.71, 29.67], [0.46, 1.27, 29.68], [0.49, 1.31, 26.38], [-6.15, 5.75, 26.37], [-3.79, 5.17, 42.89], [-5.13, 4.72, 42.89], [-5.12, 4.73, 39.57], [-3.78, 5.18, 39.57], [-3.79, 5.18, 36.24], [-5.14, 4.73, 36.24], [-5.14, 4.73, 33.01], [-3.79, 5.18, 33.01], [-3.79, 5.18, 29.67], [-5.13, 4.73, 29.68], [-5.1, 4.77, 26.39], [-3.76, 5.22, 26.42], [-1.39, 4.63, 42.89], [-2.74, 4.19, 42.89], [-2.73, 4.2, 39.57], [-1.38, 4.65, 39.57], [-1.39, 4.65, 36.24], [-2.74, 4.2, 36.24], [-2.74, 4.2, 33.01], [-1.4, 4.65, 33.01], [-1.39, 4.65, 29.68], [-2.74, 4.2, 29.68], [-2.7, 4.24, 26.4], [-1.36, 4.69, 26.38], [1.0, 4.1, 42.89], [-0.34, 3.65, 42.89], [-0.33, 3.67, 39.57], [1.01, 4.12, 39.57], [1.0, 4.11, 36.24], [-0.34, 3.67, 36.24], [-0.34, 3.67, 33.01], [1.0, 4.11, 33.01], [1.01, 4.11, 29.68], [-0.34, 3.66, 29.68], [-0.3, 3.71, 26.37], [1.04, 4.16, 26.36], [-5.39, 3.3, 42.89], [-2.74, 10.84, 42.89], [-2.73, 10.86, 39.57], [-5.38, 3.32, 39.57], [-5.39, 3.32, 36.24], [-2.74, 10.86, 36.24], [-2.74, 10.86, 33.01], [-5.39, 3.31, 33.01], [-5.39, 3.31, 29.68], [-2.74, 10.86, 29.68], [-2.7, 10.9, 26.38], [-5.35, 3.36, 26.39], [-2.99, 2.77, 42.89], [-4.33, 2.32, 42.89], [-4.33, 2.34, 39.57], [-2.98, 2.78, 39.57], [-2.99, 2.78, 36.24], [-4.34, 2.33, 36.24], [-4.34, 2.33, 33.01], [-2.99, 2.78, 33.01], [-2.99, 2.78, 29.68], [-4.34, 2.33, 29.68], [-4.3, 2.38, 26.4], [-2.96, 2.83, 26.4], [-0.59, 2.24, 42.89], [-1.94, 1.79, 42.89], [-1.93, 1.8, 39.57], [-0.59, 2.25, 39.57], [-0.6, 2.25, 36.24], [-1.94, 1.8, 36.24], [-1.94, 1.8, 33.01], [-0.6, 2.25, 33.01], [-0.6, 2.25, 29.68], [-1.94, 1.8, 29.68], [-1.9, 1.84, 26.38], [-0.56, 2.29, 26.41], [-3.79, 11.82, 42.89], [2.86, 7.38, 42.89], [2.86, 7.4, 39.57], [-3.78, 11.84, 39.57], [-3.79, 11.84, 36.24], [2.85, 7.39, 36.24], [2.85, 7.39, 33.01], [-3.79, 11.84, 33.01], [-3.79, 11.84, 29.68], [2.85, 7.39, 29.68], [2.89, 7.44, 26.36], [-7.75, 3.89, 26.38]], "relaxed_positions_A": [[-2.0, 4.0, 7.51], [-4.0, 5.99, 9.36], [-4.0, 3.99, 10.58], [-2.0, 5.99, 10.58], [-2.0, 3.99, 11.8], [-3.99, 5.99, 13.64], [-2.0, 3.99, 16.75], [-3.99, 5.99, 18.59], [-4.0, 3.99, 19.8], [-2.0, 5.99, 19.81], [-2.0, 4.0, 21.02], [-4.0, 5.99, 22.86], [-2.0, 7.99, 7.51], [-4.0, 9.98, 9.36], [-4.0, 7.99, 10.58], [-2.0, 9.99, 10.58], [-2.0, 7.99, 11.8], [-3.99, 9.99, 13.64], [-2.0, 7.99, 16.75], [-3.99, 9.99, 18.59], [-3.99, 7.99, 19.81], [-2.0, 9.99, 19.81], [-2.0, 7.99, 21.02], [-3.99, 9.98, 22.86], [-5.99, 4.0, 7.51], [-0.0, 1.99, 9.36], [3.99, 7.99, 10.58], [-5.99, 5.99, 10.58], [-5.99, 3.99, 11.8], [0.0, 2.0, 13.64], [-5.99, 3.99, 16.75], [0.0, 2.0, 18.59], [-7.99, 3.99, 19.8], [-5.99, 5.99, 19.81], [-5.99, 3.99, 21.02], [0.0, 1.99, 22.87], [2.0, 4.0, 7.51], [-0.0, 5.99, 9.36], [-0.0, 3.99, 10.58], [2.0, 5.99, 10.58], [-5.99, 7.99, 11.8], [0.0, 5.99, 13.64], [-5.99, 7.99, 16.75], [0.0, 5.99, 18.59], [0.0, 3.99, 19.8], [2.0, 5.99, 19.8], [-5.99, 7.99, 21.02], [0.0, 5.99, 22.87], [2.0, 7.99, 7.51], [-0.0, 9.98, 9.36], [-0.0, 7.99, 10.58], [-2.0, 2.0, 10.58], [2.0, 7.99, 11.8], [-3.99, 2.0, 13.64], [2.0, 7.99, 16.75], [-3.99, 2.0, 18.59], [-0.0, 7.99, 19.8], [-2.0, 2.0, 19.8], [2.0, 7.99, 21.02], [-0.0, 9.99, 22.86], [-2.91, 9.46, 42.85], [-4.26, 9.01, 42.85], [-4.25, 9.03, 39.52], [-2.9, 9.47, 39.52], [-2.91, 9.47, 36.19], [-4.26, 9.02, 36.19], [-4.26, 9.02, 32.96], [-2.92, 9.47, 32.96], [-3.0, 9.44, 29.67], [-4.34, 8.99, 29.67], [-4.3, 9.03, 26.39], [-2.95, 9.48, 26.4], [-0.52, 8.93, 42.85], [-1.86, 8.48, 42.85], [-1.85, 8.49, 39.52], [-0.51, 8.94, 39.52], [-0.52, 8.94, 36.19], [-1.86, 8.49, 36.19], [-1.86, 8.49, 32.96], [-0.52, 8.94, 32.96], [-0.6, 8.91, 29.67], [-1.94, 8.46, 29.67], [-1.9, 8.5, 26.4], [-0.56, 8.95, 26.42], [1.88, 8.39, 42.85], [0.54, 7.94, 42.85], [0.55, 7.96, 39.52], [1.89, 8.41, 39.52], [1.88, 8.41, 36.19], [0.54, 7.96, 36.19], [0.53, 7.96, 32.96], [1.88, 8.4, 32.96], [1.8, 8.38, 29.67], [0.45, 7.93, 29.67], [0.5, 7.97, 26.41], [1.84, 8.42, 26.39], [-4.51, 7.59, 42.85], [-5.85, 7.15, 42.85], [-5.85, 7.16, 39.52], [-4.5, 7.61, 39.52], [-4.51, 7.61, 36.19], [-5.86, 7.16, 36.19], [-5.86, 7.16, 32.96], [-4.51, 7.61, 32.96], [-4.59, 7.58, 29.67], [-5.94, 7.13, 29.67], [-5.9, 7.17, 26.38], [-4.55, 7.62, 26.39], [-2.11, 7.06, 42.85], [-3.46, 6.61, 42.85], [-3.45, 6.63, 39.52], [-2.11, 7.08, 39.52], [-2.12, 7.07, 36.19], [-3.46, 6.63, 36.19], [-3.46, 6.63, 32.96], [-2.12, 7.07, 32.96], [-2.2, 7.04, 29.67], [-3.54, 6.6, 29.67], [-3.5, 6.64, 26.4], [-2.16, 7.08, 26.39], [0.28, 6.53, 42.85], [-1.06, 6.08, 42.85], [-1.05, 6.1, 39.52], [0.29, 6.54, 39.52], [0.28, 6.54, 36.19], [-1.06, 6.09, 36.19], [-1.06, 6.09, 32.96], [0.28, 6.54, 32.96], [0.2, 6.51, 29.67], [-1.14, 6.06, 29.67], [-1.1, 6.1, 26.41], [0.24, 6.55, 26.43], [2.68, 6.0, 42.85], [1.34, 5.55, 42.85], [1.34, 5.56, 39.52], [2.69, 6.01, 39.52], [2.68, 6.01, 36.19], [1.33, 5.56, 36.19], [1.33, 5.56, 32.96], [2.68, 6.01, 32.96], [2.6, 5.98, 29.67], [1.25, 5.53, 29.67], [1.29, 5.57, 26.4], [2.64, 6.02, 26.39], [-6.11, 5.73, 42.85], [0.54, 1.29, 42.85], [0.55, 1.3, 39.52], [-6.1, 5.74, 39.52], [-6.11, 5.74, 36.19], [0.54, 1.3, 36.19], [0.53, 1.3, 32.96], [-6.11, 5.74, 32.96], [-6.19, 5.71, 29.67], [0.45, 1.27, 29.67], [0.5, 1.31, 26.39], [-6.15, 5.75, 26.38], [-3.71, 5.2, 42.85], [-5.06, 4.75, 42.85], [-5.05, 4.76, 39.52], [-3.7, 5.21, 39.52], [-3.71, 5.21, 36.19], [-5.06, 4.76, 36.19], [-5.06, 4.76, 32.96], [-3.71, 5.21, 32.96], [-3.8, 5.18, 29.67], [-5.14, 4.73, 29.67], [-5.1, 4.77, 26.4], [-3.75, 5.22, 26.42], [-1.32, 4.66, 42.85], [-2.66, 4.22, 42.85], [-2.65, 4.23, 39.52], [-1.31, 4.68, 39.52], [-1.32, 4.68, 36.19], [-2.66, 4.23, 36.19], [-2.66, 4.23, 32.96], [-1.32, 4.68, 32.96], [-1.4, 4.65, 29.67], [-2.74, 4.2, 29.67], [-2.7, 4.24, 26.41], [-1.36, 4.69, 26.4], [1.08, 4.13, 42.85], [-0.26, 3.68, 42.85], [-0.25, 3.7, 39.52], [1.09, 4.15, 39.52], [1.08, 4.14, 36.19], [-0.26, 3.7, 36.19], [-0.26, 3.7, 32.96], [1.08, 4.14, 32.96], [1.0, 4.11, 29.67], [-0.34, 3.67, 29.67], [-0.3, 3.71, 26.4], [1.04, 4.15, 26.38], [-5.31, 3.33, 42.85], [-2.66, 10.87, 42.85], [-2.65, 10.89, 39.52], [-5.3, 3.35, 39.52], [-5.31, 3.35, 36.19], [-2.66, 10.89, 36.19], [-2.66, 10.89, 32.96], [-5.31, 3.34, 32.96], [-5.39, 3.32, 29.67], [-2.74, 10.86, 29.67], [-2.7, 10.9, 26.39], [-5.35, 3.36, 26.39], [-2.91, 2.8, 42.85], [-4.26, 2.35, 42.85], [-4.25, 2.37, 39.52], [-2.9, 2.82, 39.52], [-2.91, 2.81, 36.19], [-4.26, 2.37, 36.19], [-4.26, 2.36, 32.96], [-2.92, 2.81, 32.96], [-3.0, 2.78, 29.67], [-4.34, 2.33, 29.67], [-4.3, 2.37, 26.41], [-2.95, 2.82, 26.41], [-0.52, 2.27, 42.85], [-1.86, 1.82, 42.85], [-1.85, 1.84, 39.52], [-0.51, 2.28, 39.52], [-0.52, 2.28, 36.19], [-1.86, 1.83, 36.19], [-1.86, 1.83, 32.96], [-0.52, 2.28, 32.96], [-0.6, 2.25, 29.67], [-1.94, 1.8, 29.67], [-1.9, 1.84, 26.41], [-0.56, 2.29, 26.42], [-3.71, 11.85, 42.85], [2.93, 7.41, 42.85], [2.94, 7.43, 39.52], [-3.7, 11.87, 39.52], [-3.71, 11.87, 36.19], [2.93, 7.43, 36.19], [2.93, 7.42, 32.96], [-3.71, 11.87, 32.96], [-3.8, 11.84, 29.67], [2.85, 7.39, 29.67], [2.89, 7.44, 26.39], [-7.75, 3.89, 26.39]], "largest_force_eV_per_A": 0.036}, "notes_on_the_results": {"warnings": ["The comparison with measurements had no search of the whole zone, and took every spin–orbit shift from r²SCAN, so it doesn't test how the edges of BiOI are found here."]}, "run_times": ["structure search with the learned potential PET-MAD and D3 (240 atoms): 1,419 s on 16 vCPUs (AMD EPYC).", "r²SCAN+rVV10 potentials and edges of a bulk crystal in our DFT code, 2 runs (4 to 6 atoms): 3 to 7 s each on 16 vCPUs (AMD EPYC).", "HSE06 band edges of a bulk crystal in our DFT code, 2 runs (4 to 6 atoms): 4 to 9 s each on 16 vCPUs (AMD EPYC, Intel Xeon).", "r²SCAN+rVV10 relaxation of a slab in our DFT code, 3 runs (60 to 240 atoms): 15 to 290 s each on 16 vCPUs (AMD EPYC).", "r²SCAN+rVV10 single point of a slab in our DFT code, 3 runs (60 to 240 atoms): 27 to 414 s each on 16 vCPUs (AMD EPYC).", "HSE06 band edges of BiOI, at listed points and over the zone, in our DFT code (6 atoms): 17 s on 16 vCPUs (Intel Xeon).", "HSE06 band edges of BiOI over the zone, without and with spin–orbit coupling, each started from r²SCAN, in our DFT code (6 atoms): 41 s on 16 vCPUs (Intel Xeon).", "HSE06 band edges of BN, at listed points and over the zone, in our DFT code (4 atoms): 6 s on 16 vCPUs (AMD EPYC)."]}